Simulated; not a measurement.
{"material": "P-3m1 La₂O₃(01-11) on P6₃mc AlN(11-20)", "family": "junctions of semiconductors and insulators", "design": {"substrate": "AlN", "film": "La2O3", "fit": 1}, "method": "One abrupt interface between two stoichiometric slabs in vacuum, at 0 K, with the film strained to the substrate. Each crystal was relaxed beforehand in r²SCAN+rVV10 in VASP. The learned potential PET-MAD ranked its faces and endings, and with D3 chose the arrangement, and but for a ferromagnet set the film's thinning and inner displacements and each slab's far face, which DFT holds as they are. r²SCAN+rVV10 in our DFT code (PAW, 480 eV, dipole correction) relaxed up to 6 Å on each side of the interface, and the same atoms of each slab alone, for up to three pairs of endings. The values are those of the pair with the highest work of separation less what its two cuts cost in the potential. Band edges are those of the unstrained bulk crystals in HSE06, plus any spin–orbit shift from r²SCAN in VASP, lined up by the atoms' potentials in each slab's middle, and followed to the interface along any field there.", "check_against_measurements": {"summary": "The valence offsets were compared with published measurements on 103 pairs, whatever face was measured, and the conduction offsets on 40, many of them derived from measured gaps. They were 0.91 and 0.93 eV off (root mean square). Half of the valence offsets were within 0.38 eV, but 19 missed by over 1 eV, and the worst by 3.9 eV. Sorted afterwards, those with a face that is said to be made neutral by a partly filled plane, or with a warning of a field, did no better than predicting no change, and those with a gap of over 6 eV were about 1.2 eV off. The work and the dipole are unchecked. About a fifth of the library was added after this comparison: most of its magnets, ordered alloys and semimetals, every crystal of over 24 atoms, and those with Pr, Nd or a noble gas.", "properties": {"valence offset": {"bar": "missed, with a mean error in a change of 0.92 eV, against a bar of 0.35 and 1.76 for predicting no change", "least_change_taken_as_resolved": "0.95 eV"}, "conduction offset": {"bar": "missed, with a mean error in a change of 0.70 eV, against a bar of 0.35 and 1.42 for predicting no change", "least_change_taken_as_resolved": "0.95 eV"}}}, "warnings": ["Nothing tests whether the two crystals would react, or whether this interface could be grown. Other faces, endings or oxygen contents can give very different values."], "caution": "Some of these results are doubtful; see the notes after them.", "substrate": {"formula": "AlN", "space_group": "P6_3mc", "lattice_lengths_A": [3.102, 3.102, 4.972], "face": "(11-20)", "cells_in_the_ending": 1, "outer_planes_before_relaxing": "Al₂N₂, Al₂N₂ at 1.6 Å", "hse06_gap_eV": 5.64, "spin_orbit_coupling_included": false, "bare_ionisation_energy_eV": 6.84, "bare_electron_affinity_eV": 1.2}, "film": {"formula": "La2O3", "space_group": "P-3m1", "lattice_lengths_A": [3.924, 3.924, 6.077], "face": "(01-11)", "cells_in_the_ending": 1, "outer_planes_before_relaxing": "O, LaO at 0.8 Å, La at 1.2 Å, O at 1.9 Å", "hse06_gap_eV": 5.27, "spin_orbit_coupling_included": true, "bare_ionisation_energy_eV": 6.08, "bare_electron_affinity_eV": 0.8}, "fit": "3 cells of La₂O₃(01-11) on 3 of AlN(11-20), with [1-213] along [1-101], in 80.1 Å² and 249 atoms; the film is strained by +1.9% and −4.0% in the plane and +2.7% along its normal", "values": {"valence_offset_eV": -1.02, "conduction_offset_eV": -1.39, "work_of_separation_J_per_m2": 2.39, "shortest_distance_across_A": 1.83, "interface_dipole_eV": -1.78, "alignment": "staggered (type II), with the lower conduction edge in La₂O₃ and the higher valence edge in AlN"}, "standard_errors": {}, "definitions": {"valence_offset_eV": "The film's valence edge less the substrate's.", "conduction_offset_eV": "The film's conduction edge less the substrate's.", "work_of_separation_J_per_m2": "The energy to part the interface into two relaxed slabs, with the film still strained.", "shortest_distance_across_A": "The shortest distance between an atom of the substrate and one of the film.", "interface_dipole_eV": "How far joining raises the film's levels against the substrate's, from where a common vacuum level puts them."}, "search": ["the learned potential PET-MAD, with D3's dispersion, relaxed 32 placings, and has a work of separation of 2.50 J/m² for this one", "AlN ends, before relaxing and in one cell of its face, in Al₂N₂, Al₂N₂ at 1.6 Å", "La₂O₃ ends, before relaxing and in one cell of its face, in O, LaO at 0.8 Å, La at 1.2 Å, O at 1.9 Å"], "other_endings": [], "bonding": "shortest distance across 1.83 Å (O–Al, the film's atom first); contacts within 1.17 times their covalent radii and 0.7 Å of both atoms' shortest: O–Al 7.5 per nm² at 1.83–1.84 Å, La–N 7.5 per nm² at 2.35–2.62 Å", "structure": {"cell_A": [[4.972, 5.372, 0.0], [-9.944, 5.372, 0.0], [0.0, 0.0, 51.84]], "symbols": "Al Al N N Al Al N N Al Al N N Al Al N N Al Al N N Al Al N N Al Al N N Al Al N N Al Al N N Al Al N N Al Al N N Al Al N N Al Al N N Al Al N N Al Al N N Al Al N N Al Al N N Al Al N N Al Al N N Al Al N N Al Al N N Al Al N N Al Al N N Al Al N N Al Al N N Al Al N N Al Al N N Al Al N N Al Al N N Al Al N N Al Al N N Al Al N N Al Al N N Al Al N N Al Al N N Al Al N N O La O La O O La O La O O La O La O O La O La O O La O La O O La O La O O La O La O O La O La O O La O La O O La O La O O La O La O O La O La O O La O La O O La O La O O La O La O O La O La O O La O La O O La O La O O La O La O O La O La O O La O La O", "substrate_atoms": 144, "positions_from_the_learned_potential_A": [[-0.1, 6.11, 6.74], [-7.56, 4.64, 6.74], [-1.86, 6.27, 6.57], [-4.35, 9.85, 6.57], [-4.97, 3.57, 8.05], [-2.48, 7.18, 8.05], [-1.89, 8.95, 8.09], [-4.38, 7.16, 8.09], [-0.01, 6.26, 9.67], [-7.47, 4.48, 9.67], [-1.91, 6.28, 9.65], [-4.39, 9.84, 9.65], [-4.98, 3.58, 11.2], [-2.49, 7.17, 11.2], [-1.9, 8.95, 11.2], [-4.39, 7.16, 11.2], [-0.01, 6.27, 12.75], [-7.47, 4.48, 12.75], [-1.91, 6.27, 12.75], [-4.39, 9.85, 12.75], [-4.98, 3.58, 14.3], [-2.49, 7.16, 14.3], [-1.91, 8.95, 14.3], [-4.39, 7.16, 14.3], [-0.01, 6.27, 15.85], [-7.47, 4.48, 15.85], [-1.91, 6.27, 15.85], [-4.39, 9.85, 15.85], [-4.98, 3.58, 17.4], [-2.49, 7.16, 17.4], [-1.91, 8.95, 17.4], [-4.39, 7.16, 17.4], [-0.01, 6.27, 18.94], [-7.47, 4.48, 18.95], [-1.91, 6.27, 18.95], [-4.39, 9.85, 18.95], [-4.99, 3.59, 20.49], [-2.5, 7.17, 20.5], [-1.91, 8.96, 20.51], [-4.4, 7.16, 20.53], [-0.04, 6.23, 22.02], [-7.44, 4.48, 22.09], [-1.93, 6.24, 22.04], [-4.35, 9.88, 22.03], [-4.95, 3.44, 23.47], [-2.54, 7.17, 23.56], [-1.84, 8.91, 23.6], [-4.41, 7.24, 23.68], [-5.07, 6.11, 6.74], [2.38, 4.64, 6.74], [-6.84, 6.27, 6.57], [0.62, 4.48, 6.57], [-4.97, 8.94, 8.05], [-7.46, 7.18, 8.05], [3.08, 3.58, 8.09], [0.59, 1.79, 8.09], [-4.98, 6.26, 9.67], [2.48, 4.48, 9.67], [-6.88, 6.28, 9.65], [0.58, 4.47, 9.65], [-4.98, 8.95, 11.2], [-7.47, 7.17, 11.2], [3.07, 3.58, 11.2], [0.58, 1.79, 11.2], [-4.98, 6.27, 12.75], [2.48, 4.48, 12.75], [-6.88, 6.27, 12.75], [0.58, 4.48, 12.75], [-4.98, 8.95, 14.3], [-7.47, 7.16, 14.3], [3.07, 3.58, 14.3], [0.58, 1.79, 14.3], [-4.98, 6.27, 15.85], [2.48, 4.48, 15.85], [-6.88, 6.27, 15.85], [0.58, 4.48, 15.85], [-4.98, 8.95, 17.4], [-7.47, 7.16, 17.4], [3.07, 3.58, 17.4], [0.58, 1.79, 17.4], [-4.98, 6.27, 18.96], [2.48, 4.47, 18.95], [-6.87, 6.27, 18.96], [0.58, 4.48, 18.94], [-4.97, 8.96, 20.5], [-7.45, 7.16, 20.52], [3.07, 3.58, 20.49], [0.6, 1.79, 20.47], [-4.97, 6.3, 22.14], [2.48, 4.49, 22.03], [-6.86, 6.28, 22.12], [0.58, 4.47, 22.02], [-4.98, 9.01, 23.55], [-7.48, 7.33, 23.56], [3.09, 3.69, 23.58], [0.6, 1.83, 23.49], [-0.1, 0.73, 6.74], [-2.59, 4.64, 6.74], [3.11, 6.27, 6.57], [-4.35, 4.48, 6.57], [0.0, 3.57, 8.05], [-2.48, 1.8, 8.05], [-1.89, 3.58, 8.09], [0.59, 7.16, 8.09], [-0.01, 0.89, 9.67], [-2.49, 4.48, 9.67], [3.06, 6.28, 9.65], [-4.39, 4.47, 9.65], [-0.01, 3.58, 11.2], [-2.49, 1.79, 11.2], [-1.9, 3.58, 11.2], [0.58, 7.16, 11.2], [-0.01, 0.9, 12.75], [-2.49, 4.48, 12.75], [3.07, 6.27, 12.75], [-4.39, 4.48, 12.75], [-0.01, 3.58, 14.3], [-2.49, 1.79, 14.3], [-1.91, 3.58, 14.3], [0.58, 7.16, 14.3], [-0.01, 0.9, 15.85], [-2.49, 4.48, 15.85], [3.07, 6.27, 15.85], [-4.39, 4.48, 15.85], [-0.01, 3.58, 17.4], [-2.49, 1.79, 17.4], [-1.91, 3.58, 17.4], [0.58, 7.16, 17.4], [-0.01, 0.89, 18.94], [-2.5, 4.48, 18.94], [3.07, 6.26, 18.94], [-4.39, 4.48, 18.95], [-0.01, 3.57, 20.47], [-2.5, 1.79, 20.48], [-1.91, 3.58, 20.46], [0.57, 7.17, 20.49], [0.01, 0.9, 22.02], [-2.51, 4.46, 22.01], [3.09, 6.25, 22.01], [-4.39, 4.49, 22.05], [-0.08, 3.54, 23.49], [-2.53, 1.74, 23.51], [-1.94, 3.49, 23.47], [0.58, 7.06, 23.54], [-3.94, 4.32, 45.27], [-6.16, 4.19, 44.62], [-0.47, 6.83, 44.2], [-2.95, 6.16, 44.11], [-1.85, 4.24, 43.4], [-6.34, 3.77, 42.33], [-0.29, 7.18, 41.64], [-2.82, 6.4, 41.49], [-5.34, 5.64, 41.13], [-4.24, 3.72, 40.41], [-0.49, 6.76, 39.3], [-2.72, 6.61, 38.55], [-5.24, 5.85, 38.34], [-4.45, 3.29, 38.13], [-1.7, 8.52, 37.38], [-2.94, 6.16, 36.26], [-5.16, 6.01, 35.5], [-4.37, 3.46, 35.3], [-1.92, 8.07, 35.08], [-0.84, 6.13, 34.33], [-5.38, 5.56, 33.21], [-4.3, 3.63, 32.46], [-1.85, 8.23, 32.25], [-1.05, 5.68, 32.04], [-3.28, 5.53, 31.29], [-4.47, 3.31, 30.04], [-1.79, 8.35, 29.5], [-1.06, 5.96, 29.52], [-3.42, 5.2, 29.08], [-5.19, 5.83, 27.52], [-2.04, 8.31, 27.14], [-0.01, 6.8, 25.87], [0.17, 4.0, 25.26], [-6.62, 4.78, 25.76], [-4.54, 3.83, 25.22], [-7.26, 6.11, 45.27], [0.47, 0.6, 44.62], [-3.78, 8.62, 44.2], [-6.27, 7.95, 44.11], [-5.16, 6.03, 43.4], [-9.66, 5.56, 42.33], [-3.61, 8.97, 41.64], [-6.14, 8.19, 41.49], [1.29, 2.06, 41.13], [-7.56, 5.51, 40.41], [-3.8, 8.55, 39.3], [-6.03, 8.4, 38.55], [1.39, 2.27, 38.34], [-7.76, 5.08, 38.13], [-5.02, 10.31, 37.38], [-6.25, 7.95, 36.26], [1.47, 2.43, 35.5], [-7.69, 5.25, 35.3], [-5.23, 9.86, 35.08], [-4.15, 7.92, 34.33], [1.25, 1.98, 33.21], [-7.61, 5.42, 32.46], [-5.16, 10.02, 32.25], [-4.37, 7.47, 32.04], [-6.6, 7.32, 31.29], [-7.68, 5.09, 29.99], [-4.98, 10.28, 29.37], [-4.13, 7.77, 29.59], [-6.72, 7.19, 28.99], [1.0, 1.6, 28.01], [-5.75, 8.99, 27.47], [-4.18, 7.62, 26.26], [-2.17, 6.31, 25.14], [0.22, 1.23, 25.75], [-4.4, 9.76, 25.12], [-0.63, 2.53, 45.27], [-2.84, 2.4, 44.62], [2.85, 5.04, 44.2], [0.36, 4.37, 44.11], [1.47, 2.45, 43.4], [-3.03, 1.98, 42.33], [3.02, 5.39, 41.64], [0.49, 4.61, 41.49], [-2.03, 3.85, 41.13], [-0.93, 1.93, 40.41], [2.83, 4.97, 39.3], [0.6, 4.82, 38.55], [-1.92, 4.06, 38.34], [-1.13, 1.5, 38.13], [1.61, 6.73, 37.38], [0.38, 4.37, 36.26], [-1.85, 4.22, 35.5], [-1.06, 1.67, 35.3], [1.39, 6.28, 35.08], [2.48, 4.34, 34.33], [-2.07, 3.77, 33.21], [-0.98, 1.84, 32.46], [1.47, 6.44, 32.25], [2.26, 3.89, 32.04], [0.03, 3.74, 31.29], [-1.09, 1.49, 30.08], [1.69, 6.68, 29.38], [2.42, 4.19, 29.65], [-0.05, 3.57, 29.01], [-2.27, 3.32, 28.04], [1.07, 5.53, 27.45], [2.52, 4.24, 25.91], [-7.3, 6.98, 25.35], [-2.3, 4.07, 25.72], [-2.16, 1.24, 25.24]], "relaxed_positions_A": [[-0.1, 6.11, 6.74], [-7.56, 4.64, 6.74], [-1.86, 6.27, 6.57], [-4.35, 9.85, 6.57], [-4.97, 3.57, 8.05], [-2.48, 7.18, 8.05], [-1.89, 8.95, 8.09], [-4.38, 7.16, 8.09], [-0.01, 6.26, 9.67], [-7.47, 4.48, 9.67], [-1.91, 6.28, 9.65], [-4.39, 9.84, 9.65], [-4.98, 3.58, 11.2], [-2.49, 7.17, 11.2], [-1.9, 8.95, 11.2], [-4.39, 7.16, 11.2], [-0.01, 6.27, 12.75], [-7.47, 4.48, 12.75], [-1.91, 6.27, 12.75], [-4.39, 9.85, 12.75], [-4.98, 3.58, 14.3], [-2.49, 7.16, 14.3], [-1.91, 8.95, 14.3], [-4.39, 7.16, 14.3], [-0.01, 6.27, 15.85], [-7.47, 4.48, 15.85], [-1.91, 6.27, 15.85], [-4.39, 9.85, 15.85], [-4.98, 3.58, 17.4], [-2.49, 7.16, 17.4], [-1.91, 8.95, 17.4], [-4.39, 7.16, 17.4], [-0.01, 6.27, 18.95], [-7.46, 4.48, 18.96], [-1.91, 6.27, 18.96], [-4.39, 9.84, 18.95], [-4.99, 3.59, 20.5], [-2.5, 7.17, 20.51], [-1.91, 8.96, 20.52], [-4.4, 7.16, 20.54], [-0.04, 6.23, 22.03], [-7.44, 4.47, 22.11], [-1.93, 6.25, 22.06], [-4.35, 9.87, 22.04], [-4.95, 3.45, 23.48], [-2.54, 7.16, 23.58], [-1.84, 8.9, 23.62], [-4.4, 7.23, 23.69], [-5.07, 6.11, 6.74], [2.38, 4.64, 6.74], [-6.84, 6.27, 6.57], [0.62, 4.48, 6.57], [-4.97, 8.94, 8.05], [-7.46, 7.18, 8.05], [3.08, 3.58, 8.09], [0.59, 1.79, 8.09], [-4.98, 6.26, 9.67], [2.48, 4.48, 9.67], [-6.88, 6.28, 9.65], [0.58, 4.47, 9.65], [-4.98, 8.95, 11.2], [-7.47, 7.17, 11.2], [3.07, 3.58, 11.2], [0.58, 1.79, 11.2], [-4.98, 6.27, 12.75], [2.48, 4.48, 12.75], [-6.88, 6.27, 12.75], [0.58, 4.48, 12.75], [-4.98, 8.95, 14.3], [-7.47, 7.16, 14.3], [3.07, 3.58, 14.3], [0.58, 1.79, 14.3], [-4.98, 6.27, 15.85], [2.48, 4.48, 15.85], [-6.88, 6.27, 15.85], [0.58, 4.48, 15.85], [-4.98, 8.95, 17.4], [-7.47, 7.16, 17.4], [3.07, 3.58, 17.4], [0.58, 1.79, 17.4], [-4.98, 6.27, 18.97], [2.48, 4.47, 18.95], [-6.87, 6.27, 18.96], [0.58, 4.48, 18.95], [-4.97, 8.96, 20.51], [-7.45, 7.16, 20.53], [3.07, 3.58, 20.5], [0.59, 1.79, 20.48], [-4.96, 6.3, 22.15], [2.48, 4.49, 22.05], [-6.86, 6.28, 22.14], [0.58, 4.47, 22.03], [-4.98, 9.01, 23.56], [-7.47, 7.32, 23.58], [3.09, 3.7, 23.6], [0.61, 1.83, 23.51], [-0.1, 0.73, 6.74], [-2.59, 4.64, 6.74], [3.11, 6.27, 6.57], [-4.35, 4.48, 6.57], [0.0, 3.57, 8.05], [-2.48, 1.8, 8.05], [-1.89, 3.58, 8.09], [0.59, 7.16, 8.09], [-0.01, 0.89, 9.67], [-2.49, 4.48, 9.67], [3.06, 6.28, 9.65], [-4.39, 4.47, 9.65], [-0.01, 3.58, 11.2], [-2.49, 1.79, 11.2], [-1.9, 3.58, 11.2], [0.58, 7.16, 11.2], [-0.01, 0.9, 12.75], [-2.49, 4.48, 12.75], [3.07, 6.27, 12.75], [-4.39, 4.48, 12.75], [-0.01, 3.58, 14.3], [-2.49, 1.79, 14.3], [-1.91, 3.58, 14.3], [0.58, 7.16, 14.3], [-0.01, 0.9, 15.85], [-2.49, 4.48, 15.85], [3.07, 6.27, 15.85], [-4.39, 4.48, 15.85], [-0.01, 3.58, 17.4], [-2.49, 1.79, 17.4], [-1.91, 3.58, 17.4], [0.58, 7.16, 17.4], [-0.0, 0.89, 18.94], [-2.5, 4.48, 18.94], [3.07, 6.26, 18.95], [-4.39, 4.48, 18.95], [-0.01, 3.57, 20.48], [-2.5, 1.79, 20.49], [-1.91, 3.58, 20.47], [0.57, 7.17, 20.5], [0.01, 0.9, 22.03], [-2.51, 4.46, 22.03], [3.09, 6.25, 22.02], [-4.39, 4.49, 22.06], [-0.07, 3.54, 23.51], [-2.53, 1.73, 23.53], [-1.93, 3.49, 23.48], [0.58, 7.06, 23.55], [-3.94, 4.35, 45.34], [-6.16, 4.21, 44.69], [-0.47, 6.86, 44.27], [-2.96, 6.18, 44.18], [-1.85, 4.27, 43.47], [-6.34, 3.8, 42.4], [-0.29, 7.2, 41.71], [-2.82, 6.43, 41.56], [-5.34, 5.67, 41.2], [-4.24, 3.74, 40.48], [-0.49, 6.78, 39.38], [-2.72, 6.64, 38.62], [-5.24, 5.88, 38.41], [-4.45, 3.32, 38.2], [-1.7, 8.54, 37.45], [-2.94, 6.19, 36.33], [-5.16, 6.04, 35.57], [-4.37, 3.49, 35.37], [-1.92, 8.09, 35.15], [-0.84, 6.16, 34.4], [-5.38, 5.59, 33.28], [-4.3, 3.65, 32.53], [-1.85, 8.26, 32.32], [-1.05, 5.71, 32.11], [-3.28, 5.56, 31.36], [-4.49, 3.32, 30.1], [-1.81, 8.37, 29.53], [-1.07, 5.96, 29.57], [-3.44, 5.2, 29.14], [-5.22, 5.82, 27.58], [-2.08, 8.31, 27.18], [-0.0, 6.8, 25.88], [0.16, 4.02, 25.27], [-6.62, 4.77, 25.79], [-4.54, 3.84, 25.24], [-7.26, 6.14, 45.34], [0.47, 0.63, 44.69], [-3.78, 8.65, 44.27], [-6.27, 7.98, 44.18], [-5.16, 6.06, 43.47], [-9.66, 5.59, 42.4], [-3.61, 9.0, 41.71], [-6.14, 8.22, 41.56], [1.29, 2.09, 41.2], [-7.56, 5.54, 40.48], [-3.8, 8.58, 39.38], [-6.03, 8.43, 38.62], [1.39, 2.29, 38.41], [-7.76, 5.11, 38.2], [-5.02, 10.33, 37.45], [-6.25, 7.98, 36.33], [1.47, 2.46, 35.57], [-7.69, 5.28, 35.37], [-5.24, 9.89, 35.15], [-4.15, 7.95, 34.4], [1.25, 2.01, 33.28], [-7.61, 5.45, 32.53], [-5.16, 10.05, 32.32], [-4.37, 7.5, 32.11], [-6.6, 7.35, 31.36], [-7.7, 5.09, 30.06], [-5.0, 10.29, 29.43], [-4.14, 7.77, 29.64], [-6.72, 7.2, 29.05], [1.0, 1.63, 28.02], [-5.74, 9.03, 27.51], [-4.21, 7.6, 26.28], [-2.18, 6.29, 25.16], [0.22, 1.23, 25.76], [-4.41, 9.75, 25.14], [-0.63, 2.56, 45.34], [-2.84, 2.42, 44.69], [2.85, 5.07, 44.27], [0.36, 4.39, 44.18], [1.46, 2.48, 43.47], [-3.03, 2.01, 42.4], [3.02, 5.41, 41.71], [0.49, 4.64, 41.56], [-2.03, 3.88, 41.2], [-0.93, 1.95, 40.48], [2.83, 4.99, 39.38], [0.6, 4.85, 38.62], [-1.93, 4.08, 38.41], [-1.13, 1.53, 38.2], [1.61, 6.75, 37.45], [0.38, 4.4, 36.33], [-1.85, 4.25, 35.57], [-1.06, 1.7, 35.37], [1.39, 6.3, 35.15], [2.48, 4.37, 34.4], [-2.07, 3.8, 33.28], [-0.98, 1.86, 32.53], [1.47, 6.47, 32.32], [2.26, 3.92, 32.11], [0.03, 3.77, 31.36], [-1.1, 1.5, 30.14], [1.68, 6.7, 29.42], [2.41, 4.19, 29.7], [-0.06, 3.58, 29.07], [-2.29, 3.34, 28.08], [1.08, 5.55, 27.48], [2.51, 4.22, 25.95], [-7.28, 6.98, 25.38], [-2.29, 4.04, 25.73], [-2.16, 1.25, 25.26]], "largest_force_eV_per_A": 0.045}, "notes_on_the_results": {"warnings": ["The interface has rearranged, moving an atom of O in La₂O₃ by 1.9 Å. The work includes that, and another search could end elsewhere."]}, "run_times": ["structure search with the learned potential PET-MAD and D3 (249 atoms): 773 s on 16 vCPUs (AMD EPYC).", "r²SCAN+rVV10 potentials and edges of a bulk crystal in our DFT code, 2 runs (4 to 5 atoms): 4 to 6 s each on 16 vCPUs (AMD EPYC).", "HSE06 band edges of a bulk crystal in our DFT code, 2 runs (4 to 5 atoms): 7 to 8 s each on 16 vCPUs (AMD EPYC, Intel Xeon).", "r²SCAN+rVV10 relaxation of a slab in our DFT code, 3 runs (105 to 249 atoms): 55 to 322 s each on 16 vCPUs (AMD EPYC).", "r²SCAN+rVV10 single point of a slab in our DFT code, 3 runs (105 to 249 atoms): 32 to 191 s each on 16 vCPUs (AMD EPYC)."]}